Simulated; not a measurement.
{"reaction": "SnCl4 + SiH4 → Sn(SiH3)Cl3 + HCl", "what": "Silylation in the gas: the SiH3 of SiH4 takes the place of Cl on Sn, and that leaves with its H.", "about": "One reaction of two uncharged molecules in the gas. The first is a precursor for atomic layer or chemical vapour deposition, a fragment of one or the product of its earlier exchanges, and the other a co-reactant, etchant, by-product or radical that it may meet. Such reactions run where doses overlap, and are only analogues of those on a surface. The reaction was listed by rule, so the same pair may react faster in another way, and its molecules may never have been made. Each is taken as a monomer, though some, such as BH3 and many of Al's, dimerise. Formulas show which atoms are joined, and no multiple bonds.", "method": {"program": "PySCF 2.15.1, in Gaussian basis sets with density fitting. Elements beyond Kr have scalar-relativistic core potentials, and lighter ones no relativity.", "search": "The learned potential OrbMol-v2 searched each molecule's shapes, conformers and spins. It sought the path from random guesses with the bonds half made, and by drawing the free molecules together, and followed each saddle down on both sides. Isomers of one complex are taken to interconvert freely.", "structures": "The lowest few forms of each molecule and the lowest path's saddles were relaxed in ωB97X-D3(BJ), in def2-TZVP with def2-SVP on C and H. So were that path's intermediates, and the reactants' complex and the deepest one where the potential binds them by over 34 kJ/mol, in one whole spin. That functional also gave the harmonic vibrations (by finite differences), the dipoles, the Mayer bond orders and the Hirshfeld charges, whose free atoms are spherical, spin-restricted Hartree–Fock ones.", "energies": "Single points on those structures in def2-TZVPD, with no counterpoise correction. ωB97M-V is the main method, and each molecule has the spin that is lowest in it. Open shells are unrestricted, and so is a singlet saddle, pair's complex or molecule with a partly filled d shell, where ωB97X-D3(BJ) finds that lower. Those states were tested for stability only in that functional, from which the others start. The d⁰ molecules of Cr, Ru and Os were tested too, unless a doubt says otherwise, but are taken as open shells only where all four functionals prefer that by 8 kJ/mol or more, since exact exchange favours it. Other singlet molecules are restricted and untested. r²SCAN has no exact exchange, and usually puts barriers too low. Spin–orbit coupling is left out, but for the levels of free O, OH and halogen atoms, which are from separate first-order PBE0 runs in our DFT code.", "CCSD(T)": "On restricted Hartree–Fock orbitals with a frozen core, in def2-TZVPP, plus MP2's change on going to def2-QZVPP. It isn't extrapolated to a complete basis. Transition metals' outer s and p shells, and the d shells of Ga to Br and In to I, are correlated in these valence bases with no counterpoise correction, which overbinds their saddles and complexes (by up to 26 kJ/mol, or 39%, in a few tests in MP2).", "thermal_terms": "Ideal gases at 1 bar, of rigid rotors with unscaled harmonic vibrations, each in one conformer. The entropy of modes under about 100 cm⁻¹ is damped by Grimme's formula. All the methods share these terms.", "rates": "Transition-state theory from the free reactants over each saddle, with Eckart's tunnelling. That is in series with their meeting, as hard spheres 5 Å across, and with the products' parting, by detailed balance with such a meeting (or for a single product, with its falling apart at kT/h). They're forward rates, in the limit of high pressure, with any complex in a steady state. An error of 10 kJ/mol changes one eightfold at 300 °C. The shared entropies' error can be tenfold too, and isn't in the spread."}, "known_errors": ["Against measurements on small molecules, ωB97M-V missed three of our five marks. Its reaction enthalpies are off by 7 kJ/mol on average (8%) in 27 cases with no transition metal, which passed, and by 20 (24%) in 14 with one, which missed. Its 16 rates of abstraction are off threefold on average, which passed. Its 12 other rates are off twentyfold, and their changes between like cases by 106%, which missed. The worst are its only two of transition metals: Ti(NMe2)4 with NH3 is ten million times too slow, for no known reason, and Fe(CO)4 with H2, which changes spin, 20,000 times too fast. Its 20 activation energies are off by 7 kJ/mol (42%), which missed. In that order CCSD(T), which lacks that Ti case, is off by 6%, 16%, elevenfold, eightfold and 21%. Four more cases have no calculated rate. Nearly all the rates are of silanes and germanes, and none is of Mo, W, Ru, Rh or Ir, nor of an exchange between centres, a silylation, an addition to an oxo or a transfer of O.", "In 47 random cases with a rate, most of them small, a separate search from other random starts gave one over ten times higher in 1 (2%), by 300,000 times, and over ten times lower in 2.", "DFT refines only the potential's lowest saddle for a stage, unless that fails. "], "molecules": {"SnCl4": {"spin": "singlet", "reacting_bonds": ["Sn–Cl 2.28 Å, order 1.04"], "charges_e": ["Sn +0.56"], "dipole_D": 0.02, "symmetry_number": 12}, "SiH4": {"spin": "singlet", "reacting_bonds": ["H–Si 1.48 Å, order 0.96"], "dipole_D": 0.0, "symmetry_number": 12}, "Sn(SiH3)Cl3": {"spin": "singlet", "reacting_bonds": ["Sn–Si 2.53 Å, order 0.89"], "charges_e": ["Sn +0.44"], "dipole_D": 3.99, "symmetry_number": 3}, "HCl": {"spin": "singlet", "reacting_bonds": ["H–Cl 1.28 Å, order 0.99"], "dipole_D": 1.26, "symmetry_number": 1}}, "reaction_enthalpy_at_298_K_kJ_mol": {"ωB97M-V": 32.5, "PW6B95-D3(BJ)": 29.3, "PBE0-D3(BJ)": 22.9, "r²SCAN-D4": 31.1, "CCSD(T)": 33.6, "range": "10.7 kJ/mol, 36% of their mean size", "signs": "agree"}, "of_which_zero_point_kJ_mol": -2.3, "reaction_entropy_at_298_K_J_mol_K": 21.1, "ωB97M-V_reaction_free_energy_at_1_bar_kJ_mol": {"100 °C": 25.1, "200 °C": 23.5, "300 °C": 21.8, "400 °C": 20.1}, "paths": [{"whole_spin": "singlet", "tries": 192, "path": "The lowest found. A lower one may exist.", "stages": [{"saddle_between": "the reactants' complex and the products' complex, by descents in DFT", "imaginary_mode_cm-1": "1270i", "enthalpy_over_the_free_reactants_at_298_K_kJ_mol": {"ωB97M-V": 205.1, "PW6B95-D3(BJ)": 188.9, "PBE0-D3(BJ)": 174.1, "r²SCAN-D4": 172.3, "CCSD(T)": 205.2, "range": "32.9 kJ/mol, 17% of their mean size", "signs": "agree"}, "of_which_zero_point_kJ_mol": -4.1, "entropy_at_298_K_J_mol_K": -123.5, "parting": ["Sn–Cl 2.61 Å, order 0.57", "H–Si 1.79 Å, order 0.36"], "forming": ["Sn–Si 2.79 Å, order 0.53", "H–Cl 1.66 Å, order 0.34"], "other_bonds_between_the_two": ["Sn–H 1.98 Å, order 0.20"], "charge_on_the_first_reactants_atoms_e": -0.16, "structure_Å": "Sn 0.00 0.00 0.00; Cl 1.48 1.22 1.23; Cl 1.48 0.30 -2.13; Cl -1.15 -1.10 1.71; Cl -1.73 1.10 -1.00; Si 0.53 -2.66 -0.63; H -0.89 -3.06 -0.74; H 1.16 -3.00 0.66; H 0.97 -1.08 -1.35; H 1.33 -3.18 -1.77"}]}], "rates": {"°C": [100, 200, 300, 400], "log10_rate_constant_cm3_per_molecule_and_s": {"ωB97M-V": [-41.0, -35.0, -31.0, -28.1], "PW6B95-D3(BJ)": [-38.8, -33.2, -29.5, -26.9], "PBE0-D3(BJ)": [-36.7, -31.6, -28.2, -25.7], "r²SCAN-D4": [-36.4, -31.4, -28.0, -25.6], "CCSD(T)": [-41.1, -35.0, -31.0, -28.1], "range": [4.7, 3.6, 3.0, 2.5]}, "ωB97M-V_log10_chance_per_collision": [-31.7, -25.7, -21.7, -18.9], "ωB97M-V_limited_at_300_°C_by": "a saddle", "ωB97M-V_tunnelling_factor_at_the_highest_saddle": [3.6, 2.0, 1.6, 1.4]}, "run_times": ["search over shapes, conformers and spins, with the learned potential OrbMol-v2, 4 runs (2 to 8 atoms): 10 to 22 s each on 4 vCPUs (AMD EPYC, Intel Xeon).", "ωB97X-D3(BJ) relaxations and vibrations, and single points in four functionals, in PySCF, 2 runs (5 to 8 atoms): 148 to 309 s each on 8 vCPUs (AMD EPYC, Intel Xeon).", "ωB97X-D3(BJ) relaxations and vibrations, and single points in four functionals, in PySCF, 2 runs (2 to 5 atoms): 8 to 24 s each on 4 vCPUs (AMD EPYC).", "search for a reaction's path, with the learned potential OrbMol-v2, 2 runs (10 atoms): 213 to 361 s each on 16 vCPUs (AMD EPYC).", "ωB97X-D3(BJ) saddle search and vibrations, and single points in four functionals, in PySCF (10 atoms): 1,660 s on 8 vCPUs (AMD EPYC).", "CCSD(T) in a triple-zeta basis, and MP2 in that and a quadruple-zeta one, in PySCF (10 atoms): 794 s on 16 vCPUs (AMD EPYC).", "CCSD(T) in a triple-zeta basis, and MP2 in that and a quadruple-zeta one, in PySCF, 2 runs (5 to 8 atoms): 290 to 597 s each on 8 vCPUs (AMD EPYC, Intel Xeon).", "CCSD(T) in a triple-zeta basis, and MP2 in that and a quadruple-zeta one, in PySCF, 2 runs (2 to 5 atoms): 4 to 38 s each on 4 vCPUs (AMD EPYC)."]}